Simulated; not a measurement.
{"title": "Ordered monolayers of R–C≡CH (R = octadecyl) on diamond(111), with one H on each top C atom", "method": "Plane-wave PAW DFT in VASP 6.6.1, at 0 K with no vibrations. rev-vdW-DF2 relaxed the structures, and r²SCAN+rVV10, optB88-vdW and BEEF-vdW are single points on those. The three vdW-DFs use VASP's recommended PAW datasets at 500 eV, and r²SCAN+rVV10 harder ones at 600 eV. The single points have real-space projectors, a dipole correction and on a metal a finer mesh of k-points than the relaxations. Smearing is Gaussian, of 0.15 eV on a metal and otherwise 0.03, and energies are extrapolated to none. At each density, rigid molecules with extended chains were packed from random starts, the learned potential PET-MAD-S with D3 relaxed and varied the best of those, and DFT relaxed the lowest few. The free molecule is the lowest of up to four conformers, with its chain extended.", "known_errors": "This kind of calculation missed our marks against measured monolayers, each of which was compared at its measured density, or else at the one with the lowest energy per molecule. For 33 layers the change of work function was off by 0.5 to 0.6 eV (69 to 87%, by the functional), mostly too negative, which is about as poor as guessing one value. Only 8 of those were measured from a clean face, and there rev-vdW-DF2 was off by 0.4 eV (56%). The tilts of 22 were off by 23° (109%), mostly too large. The thicknesses of 13 were off by 18%, and the densities of 18 by 19%, both mostly too small. The energies are unchecked. A second, harder search of 55 random layers found a packing over 0.1 eV lower for 3 of them, by up to 0.3 eV (16%). It moved their changes of work function, which depend strongly on the packing, by about 0.14 eV (12%) on average, and by up to 1.6 eV. Finer k-points moved 16 layers' energies by at most 0.02 eV (0.3% on average). The layer is a perfect crystal with at most three molecules in its cell, on a flat face. So small a cell can space the heads unevenly, which overstates a layer's crowding. A real layer has disordered chains, domains and pinholes, and may rebuild the face, as thiolates do on Cu, Ag and Au by binding adatoms. The search started from the stated form of the head, with acidic protons free to move, so another form may be lower. No barrier to forming the layer, or to its falling apart, was calculated. The energies leave out the entropy that a gas loses on binding, and any solvent, so they don't by themselves say which density forms. ", "face": {"name": "diamond(111), with one H on each top C atom", "made": "The slab was cut from the bulk crystal, with 3 bilayers and an H-capped back. The lowest bilayer and its H are held. It keeps the lattice constants of r²SCAN+rVV10, and was relaxed again in each layer's own cell."}, "molecule": {"formula": "C₂₀H₃₈", "smiles": "C#CCCCCCCCCCCCCCCCCCC", "R": "octadecyl"}, "equation": "C–H* + R–C≡CH → C–CH=CHR*", "notation": "* marks what is on the face, and a negative energy is downhill from the clean face and the gas. A tilt is from the face's normal, and the thickness runs from the clean face's highest atom to each molecule's highest, both other than H, and is averaged over the cell's molecules. The change of work function is that of the vacuum level over the face, against that under the slab. It leaves out band bending.", "layers": [{"molecules_per_nm²": 5.21, "area_per_molecule_Å²": 19.2, "molecules_in_the_cell": 2, "k_points": "2×4", "energy_of_the_equation_per_molecule_eV": {"rev-vdW-DF2": -2.71, "r²SCAN+rVV10": -2.79, "optB88-vdW": -3.33, "BEEF-vdW": -2.02}, "energy_per_area_in_rev-vdW-DF2_eV_per_nm²": -14.1, "change_of_work_function_eV": {"rev-vdW-DF2": -0.41, "r²SCAN+rVV10": -0.36, "optB88-vdW": -0.37, "BEEF-vdW": -0.37}, "tilt_of_each_tail_degrees": [26, 27], "thickness_Å": 23.5, "gauche_bonds_within_the_cell's_tails": 0, "each_molecule's_bonds_to_the_face_Å": ["C–C 1.53", "C–C 1.53"], "packings_relaxed_with_the_potential": 80, "DFT's_other_packings_above_it_eV_per_molecule": [0.05, 0.1]}, {"molecules_per_nm²": 4.56, "area_per_molecule_Å²": 21.9, "molecules_in_the_cell": 1, "k_points": "4×4", "energy_of_the_equation_per_molecule_eV": {"rev-vdW-DF2": -2.67, "r²SCAN+rVV10": -2.77, "optB88-vdW": -3.29, "BEEF-vdW": -1.95}, "energy_per_area_in_rev-vdW-DF2_eV_per_nm²": -12.2, "change_of_work_function_eV": {"rev-vdW-DF2": -0.51, "r²SCAN+rVV10": -0.46, "optB88-vdW": -0.48, "BEEF-vdW": -0.48}, "tilt_of_each_tail_degrees": [39], "thickness_Å": 20.6, "gauche_bonds_within_the_cell's_tails": 0, "each_molecule's_bonds_to_the_face_Å": ["C–C 1.53"], "packings_relaxed_with_the_potential": 68, "DFT's_other_packings_above_it_eV_per_molecule": [0.0, 0.02]}, {"molecules_per_nm²": 3.65, "area_per_molecule_Å²": 27.4, "molecules_in_the_cell": 1, "k_points": "3×4", "energy_of_the_equation_per_molecule_eV": {"rev-vdW-DF2": -2.64, "r²SCAN+rVV10": -2.72, "optB88-vdW": -3.23, "BEEF-vdW": -2.04}, "energy_per_area_in_rev-vdW-DF2_eV_per_nm²": -9.6, "change_of_work_function_eV": {"rev-vdW-DF2": -0.48, "r²SCAN+rVV10": -0.43, "optB88-vdW": -0.45, "BEEF-vdW": -0.45}, "tilt_of_each_tail_degrees": [51], "thickness_Å": 17.4, "gauche_bonds_within_the_cell's_tails": 0, "each_molecule's_bonds_to_the_face_Å": ["C–C 1.53"], "packings_relaxed_with_the_potential": 67, "DFT's_other_packings_above_it_eV_per_molecule": [0.08, 0.08]}], "between_the_densities": {"molecules_per_nm²_with_the_lowest_energy_per_molecule": {"rev-vdW-DF2": 5.21, "r²SCAN+rVV10": 5.21, "optB88-vdW": 5.21, "BEEF-vdW": 3.65}, "one_density_is_within_0.05_eV_of_the_lowest_in_every_method": true, "energy_of_each_added_molecule_eV": {"from 3.65 to 4.56 per nm²": {"rev-vdW-DF2": -2.8, "r²SCAN+rVV10": -3.0, "optB88-vdW": -3.5, "BEEF-vdW": -1.6}, "from 4.56 to 5.21 per nm²": {"rev-vdW-DF2": -3.0, "r²SCAN+rVV10": -2.9, "optB88-vdW": -3.6, "BEEF-vdW": -2.5}}, "note": "An added molecule's energy is a small difference between two layers, which magnifies their errors several times."}, "structure_of_one_layer": {"molecules_per_nm²": 3.65, "cell_Å": [[-6.288, 2.178, 0.0], [0.0, -4.357, 0.0], [0.0, 0.0, 54.0]], "atoms_Å": ["C -3.77 0.73 2.10 held", "H -3.77 0.73 1.00 held", "C -5.03 0.00 2.61 held", "C -2.52 -0.00 4.16", "C -3.78 -0.73 4.68", "C -1.26 -0.72 6.20", "C -2.50 -1.45 6.70", "H -2.43 -1.44 7.80", "C -5.03 -1.45 2.10 held", "H -5.03 -1.45 1.00 held", "C 0.00 0.00 2.61 held", "C -3.77 -2.18 4.16", "C -5.03 1.46 4.68", "C -2.52 -2.91 6.21", "C -3.77 0.72 6.71", "H -3.74 0.69 7.82", "C -1.26 -3.63 2.10 held", "H -1.26 -3.63 1.00 held", "C -2.52 0.00 2.61 held", "C 0.00 0.00 4.16", "C -1.26 -0.72 4.66", "C -5.03 1.45 6.24", "C -0.01 -1.44 6.71", "H -0.03 -1.40 7.81", "C -2.52 -1.45 2.10 held", "H -2.52 -1.45 1.00 held", "C -3.77 -2.18 2.61 held", "C -1.26 -2.18 4.16", "C -2.52 -2.90 4.67", "C -0.00 -2.90 6.25", "C -1.27 -3.64 6.70", "H -1.32 -3.67 7.81", "C 0.00 -1.45 2.10 held", "H 0.00 -1.45 1.00 held", "C -1.26 -2.18 2.61 held", "C -5.03 0.00 4.17", "C 0.00 -2.91 4.68", "C -3.77 -0.73 6.23", "C -5.04 -1.45 6.79", "C -4.92 -1.48 8.31", "C -5.67 -1.05 9.34", "C -5.20 -1.11 10.78", "C -3.77 -1.56 11.02", "C -3.31 -1.38 12.46", "C -1.86 -1.78 12.69", "C -1.35 -1.47 14.09", "C 0.11 -1.87 14.32", "C 0.63 -1.51 15.71", "C 2.09 -1.90 15.93", "C 2.62 -1.53 17.31", "C 4.08 -1.92 17.53", "C 4.60 -1.54 18.91", "C 6.06 -1.93 19.14", "C 6.59 -1.54 20.52", "C 8.04 -1.93 20.76", "C 8.54 -1.56 22.16", "C 10.00 -1.95 22.41", "C 10.47 -1.61 23.83", "C 11.93 -2.00 24.08", "H -3.98 -1.93 8.63", "H -6.65 -0.58 9.21", "H -5.33 -0.09 11.21", "H -5.90 -1.74 11.37", "H -3.09 -0.98 10.36", "H -3.64 -2.62 10.72", "H -3.44 -0.31 12.75", "H -3.97 -1.95 13.15", "H -1.73 -2.86 12.47", "H -1.22 -1.26 11.95", "H -1.47 -0.39 14.29", "H -1.99 -1.99 14.84", "H 0.74 -1.37 13.55", "H 0.23 -2.95 14.14", "H -0.00 -2.00 16.48", "H 0.51 -0.42 15.88", "H 2.72 -1.42 15.15", "H 2.20 -2.99 15.77", "H 2.50 -0.44 17.47", "H 1.99 -2.01 18.09", "H 4.19 -3.02 17.38", "H 4.71 -1.45 16.75", "H 4.49 -0.45 19.06", "H 3.97 -2.02 19.69", "H 6.18 -3.02 19.00", "H 6.69 -1.46 18.36", "H 6.47 -0.45 20.66", "H 5.95 -2.01 21.30", "H 8.68 -1.45 20.00", "H 8.16 -3.02 20.61", "H 8.42 -0.47 22.31", "H 7.90 -2.04 22.92", "H 10.65 -1.45 21.67", "H 10.13 -3.04 22.23", "H 10.33 -0.53 24.00", "H 9.81 -2.12 24.56", "H 12.25 -1.72 25.10", "H 12.60 -1.50 23.36", "H 12.08 -3.08 23.96"]}, "run_times": ["rev-vdW-DF2 relaxation of a molecule in VASP, with the learned potential PET-MAD-S choosing the steps (58 atoms): 592 s on 32 vCPUs (AMD EPYC).", "single points of a molecule in VASP, in rev-vdW-DF2, optB88-vdW, BEEF-vdW (58 atoms): 453 s on 32 vCPUs (Intel Xeon).", "single points of a molecule in VASP, in r²SCAN+rVV10 (58 atoms): 410 s on 32 vCPUs (AMD EPYC).", "search over packings with the learned potential PET-MAD-S and D3 (172 atoms): 1,398 s on 32 vCPUs (AMD EPYC).", "rev-vdW-DF2 relaxation in VASP, with the learned potential PET-MAD-S choosing the steps, 11 runs (56 to 172 atoms): 316 to 2,752 s each on 32 vCPUs (AMD EPYC, Intel Xeon).", "single points in VASP, in rev-vdW-DF2, optB88-vdW, BEEF-vdW, 4 runs (56 to 172 atoms): 276 to 1,299 s each on 32 vCPUs (AMD EPYC, Intel Xeon).", "single points in VASP, in r²SCAN+rVV10, 6 runs (32 to 172 atoms): 336 to 1,018 s each on 32 vCPUs (AMD EPYC, Intel Xeon).", "single points in VASP, in rev-vdW-DF2, with spin, 3 runs (90 to 172 atoms): 287 to 779 s each on 32 vCPUs (AMD EPYC, Intel Xeon).", "search over packings with the learned potential PET-MAD-S and D3, 2 runs (90 to 98 atoms): 348 to 523 s each on 16 vCPUs (AMD EPYC).", "rev-vdW-DF2 relaxation in VASP, with the learned potential PET-MAD-S choosing the steps, 5 runs (32 to 40 atoms): 287 to 525 s each on 16 vCPUs (AMD EPYC).", "single points in VASP, in rev-vdW-DF2, optB88-vdW, BEEF-vdW, 2 runs (32 to 40 atoms): 357 to 521 s each on 16 vCPUs (AMD EPYC, Intel Xeon)."]}